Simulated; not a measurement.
{"material": "R-3m Sb₂Te₃(0001) on Ibam SiS₂(100)", "family": "junctions of semiconductors and insulators", "design": {"substrate": "SiS2", "film": "Sb2Te3", "fit": 1}, "method": "One abrupt interface between two stoichiometric slabs in vacuum, at 0 K, with the film strained to the substrate. Indices are on the axes of each space group's standard setting. Each crystal was relaxed beforehand in r²SCAN+rVV10 in VASP. The learned potential PET-MAD ranked its faces and endings, and with D3 chose the arrangement, and but for magnetic metals and some other magnets set the film's thinning and inner displacements and each slab's far face, which DFT holds as they are. r²SCAN+rVV10 in our DFT code (PAW, 480 eV, dipole correction) relaxed up to 6 Å on each side of the interface, and the same atoms of each slab alone, for up to three pairs of endings. The values are those of the pair with the highest work of separation less the cost of its two cuts, which is the potential's less what the bare slabs gain in DFT. Band edges are those of the unstrained bulk crystals in HSE06, plus any spin–orbit shift, lined up by the atoms' potentials in each slab's middle, and followed to the interface along any field there. The spin–orbit shifts of Sb₂Te₃ are HSE06's own, on that build. They're how far the whole zone's edges move, against the mean potential, when the coupling is turned on.", "check_against_measurements": {"summary": "The valence offsets were compared with published measurements on 103 pairs, whatever face was measured, and the conduction offsets on 40, many of them derived from measured gaps. They were 0.91 and 0.93 eV off (root mean square). Half of the valence offsets were within 0.38 eV, but 19 missed by over 1 eV, and the worst by 3.9 eV. Sorted afterwards, those with a face that is said to be made neutral by a partly filled plane, or with a warning of a field, did no better than predicting no change, and those with a gap of over 6 eV were about 1.2 eV off. The work and the dipole are unchecked. About a fifth of the library was added after this comparison: most of its magnets, ordered alloys and semimetals, every crystal of over 24 atoms, and those with Pr, Nd or a noble gas.", "properties": {"valence offset": {"bar": "missed, with a mean error in a change of 0.92 eV, against a bar of 0.35 and 1.76 for predicting no change", "least_change_taken_as_resolved": "0.95 eV"}, "conduction offset": {"bar": "missed, with a mean error in a change of 0.70 eV, against a bar of 0.35 and 1.42 for predicting no change", "least_change_taken_as_resolved": "0.95 eV"}}}, "known_limit": "Our DFT code often warns that a k-mesh, which is shifted off Γ, lacks the crystal's symmetry. For 107 bulk crystals with that warning, the HSE06 gaps were within 0.1 eV of VASP's. Its effect on the slabs is untested.", "warnings": ["Nothing tests how far the two crystals would react in time, or whether this interface could be grown. Other faces, endings or oxygen contents can give very different values."], "caution": "Some of these results are doubtful; see the notes after them.", "substrate": {"formula": "SiS2", "space_group": "Ibam", "lattice_lengths_A": [5.58, 9.494, 5.525], "face": "(100)", "cells_in_the_ending": 1, "outer_planes_before_relaxing": "S₂, Si₂ at 1.2 Å, S₂ at 2.3 Å, S₂ at 2.8 Å", "on_the_relaxed_bare_face": "each element's outermost atom lies at a depth of 0.0 Å for S and 1.2 Å for Si", "hse06_gap_eV": 3.87, "r2scan_rvv10_gap_without_spin_orbit_coupling_eV": 3.13, "spin_orbit_coupling_included": false, "bare_ionisation_energy_eV": 6.87, "bare_electron_affinity_eV": 3.0}, "film": {"formula": "Sb2Te3", "space_group": "R-3m", "lattice_lengths_A": [4.282, 4.282, 31.137], "face": "(0001)", "cells_in_the_ending": 1, "outer_planes_before_relaxing": "Te, Sb at 1.7 Å", "on_the_relaxed_bare_face": "each element's outermost atom lies at a depth of 0.0 Å for Te and 1.7 Å for Sb", "note": "The lattice lengths are the unstrained crystal's, and the bare levels the strained film's.", "hse06_gap_eV": null, "r2scan_rvv10_gap_without_spin_orbit_coupling_eV": 0.32, "spin_orbit_coupling_included": true, "bare_ionisation_energy_eV": null, "bare_electron_affinity_eV": null}, "fit": "7 cells of Sb₂Te₃(0001) on 2 of SiS₂(100), with [5-4-10] along [01-1], in 104.9 Å² and 189 atoms; the film is strained by −2.5% and −3.2% in the plane and +3.0% along its normal", "values": {"valence_offset_eV": null, "conduction_offset_eV": null, "work_of_separation_J_per_m2": 0.14, "shortest_distance_across_A": 3.76, "interface_dipole_eV": 0.06, "alignment": null}, "standard_errors": {}, "definitions": {"valence_offset_eV": "The film's valence edge less the substrate's.", "conduction_offset_eV": "The film's conduction edge less the substrate's.", "work_of_separation_J_per_m2": "The energy to part the interface into two relaxed slabs, with the film still strained.", "shortest_distance_across_A": "The shortest distance between an atom of the substrate and one of the film.", "interface_dipole_eV": "How far joining raises the film's levels against the substrate's, from where a common vacuum level puts them."}, "search": ["the learned potential PET-MAD, with D3's dispersion, relaxed 32 placings, and has a work of separation of 0.15 J/m² for this one", "SiS₂ ends, before relaxing and in one cell of its face, in S₂, Si₂ at 1.2 Å, S₂ at 2.3 Å, S₂ at 2.8 Å", "Sb₂Te₃ ends, before relaxing and in one cell of its face, in Te, Sb at 1.7 Å"], "other_endings": [], "bonding": "shortest distance across 3.76 Å (Te–S, the film's atom first); contacts within 1.17 times their covalent radii and 0.7 Å of both atoms' shortest: none", "structure": {"cell_A": [[5.525, 9.494, 0.0], [-5.525, 9.494, 0.0], [0.0, 0.0, 64.8]], "symbols": "S S Si Si S S S S Si Si S S S S Si Si S S S S Si Si S S S S Si Si S S S S Si Si S S S S Si Si S S S S Si Si S S S S Si Si S S S S Si Si S S S S Si Si S S S S Si Si S S S S Si Si S S S S Si Si S S Te Sb Te Sb Te Te Sb Te Sb Te Te Sb Te Sb Te Te Sb Te Sb Te Te Sb Te Sb Te Te Sb Te Sb Te Te Sb Te Sb Te Te Sb Te Sb Te Te Sb Te Sb Te Te Sb Te Sb Te Te Sb Te Sb Te Te Sb Te Sb Te Te Sb Te Sb Te Te Sb Te Sb Te Te Sb Te Sb Te Te Sb Te Sb Te Te Sb Te Sb Te Te Sb Te Sb Te Te Sb Te Sb Te Te Sb Te Sb Te Te Sb Te Sb Te", "substrate_atoms": 84, "positions_from_the_learned_potential_A": [[2.78, 8.35, 6.75], [0.02, 1.13, 6.76], [-4.13, 9.48, 7.92], [-1.36, 9.48, 7.92], [-2.74, 10.62, 9.08], [0.02, 8.33, 9.07], [0.01, 3.62, 9.62], [2.77, 5.87, 9.62], [-1.37, 14.24, 10.79], [1.39, 4.74, 10.79], [0.01, 5.87, 11.96], [-2.75, 13.1, 11.95], [2.76, 8.37, 12.42], [-0.0, 1.13, 12.42], [-4.14, 9.49, 13.59], [-1.38, 9.49, 13.59], [-2.76, 10.62, 14.76], [-0.0, 8.37, 14.76], [-0.0, 3.62, 15.21], [2.76, 5.88, 15.21], [-1.38, 14.24, 16.38], [1.38, 4.75, 16.38], [-0.0, 5.88, 17.55], [-2.76, 13.11, 17.55], [2.76, 8.37, 18.0], [-0.0, 1.13, 18.0], [-4.14, 9.49, 19.17], [-1.38, 9.49, 19.17], [-2.76, 10.62, 20.34], [-0.0, 8.37, 20.34], [0.02, 3.62, 20.79], [2.78, 5.88, 20.8], [-1.37, 14.24, 21.96], [1.4, 4.75, 21.96], [0.01, 5.86, 23.14], [-2.75, 13.12, 23.14], [2.75, 8.39, 23.59], [0.06, 1.14, 23.61], [-4.12, 9.46, 24.78], [-1.36, 9.5, 24.82], [-2.77, 10.58, 25.99], [-0.02, 17.81, 25.88], [-2.75, 8.35, 6.75], [0.02, 10.62, 6.76], [1.4, 9.48, 7.92], [4.16, 9.48, 7.92], [2.78, 10.62, 9.08], [0.02, 17.82, 9.07], [0.01, 13.12, 9.62], [-2.75, 5.87, 9.62], [-1.37, 4.74, 10.79], [1.39, 14.24, 10.79], [0.01, 15.36, 11.96], [2.77, 13.1, 11.95], [-2.76, 8.37, 12.42], [-0.0, 10.62, 12.42], [1.38, 9.49, 13.59], [4.14, 9.49, 13.59], [2.76, 10.62, 14.76], [-0.0, 17.86, 14.76], [-0.0, 13.11, 15.21], [-2.76, 5.88, 15.21], [-1.38, 4.75, 16.38], [1.38, 14.24, 16.38], [-0.0, 15.37, 17.55], [2.76, 13.11, 17.55], [-2.76, 8.37, 18.0], [-0.0, 10.62, 18.0], [1.38, 9.49, 19.17], [4.14, 9.49, 19.17], [2.76, 10.62, 20.34], [-0.0, 17.86, 20.34], [0.01, 13.11, 20.79], [-2.75, 5.88, 20.79], [-1.37, 4.75, 21.95], [1.4, 14.24, 21.95], [0.02, 15.36, 23.14], [2.78, 13.12, 23.13], [-2.7, 8.31, 23.67], [-0.02, 10.69, 23.67], [1.41, 9.55, 24.77], [4.17, 9.51, 24.73], [2.82, 10.69, 25.89], [0.07, 8.41, 25.98], [-1.69, 13.78, 58.05], [-3.27, 11.98, 56.3], [-0.91, 11.53, 54.27], [-2.49, 9.72, 52.24], [-3.29, 11.98, 50.49], [-0.91, 11.52, 47.37], [-1.7, 13.78, 45.62], [-3.28, 11.98, 43.58], [-0.91, 11.53, 41.55], [-2.5, 9.72, 39.8], [-3.28, 11.97, 36.68], [-0.91, 11.52, 34.93], [-1.7, 13.79, 32.92], [-3.29, 11.99, 30.86], [-0.9, 11.54, 29.12], [1.47, 11.06, 58.05], [-0.11, 9.26, 56.3], [2.25, 8.81, 54.27], [0.66, 7.01, 52.24], [-0.13, 9.27, 50.49], [2.25, 8.81, 47.37], [1.46, 11.07, 45.62], [-0.12, 9.27, 43.58], [2.24, 8.82, 41.55], [0.66, 7.01, 39.8], [-0.12, 9.26, 36.68], [2.25, 8.81, 34.93], [1.44, 11.07, 32.91], [-0.12, 9.27, 30.87], [2.25, 8.8, 29.15], [-2.48, 9.71, 58.05], [-4.06, 7.91, 56.3], [-1.7, 7.46, 54.27], [-3.28, 5.65, 52.24], [-4.08, 7.91, 50.49], [-1.7, 7.45, 47.37], [-2.49, 9.72, 45.62], [-4.07, 7.91, 43.58], [-1.7, 7.46, 41.55], [-3.29, 5.65, 39.8], [-4.07, 7.9, 36.68], [-1.7, 7.46, 34.93], [-2.5, 9.72, 32.9], [-4.08, 7.91, 30.88], [-1.75, 7.47, 29.12], [0.68, 7.0, 58.05], [-0.9, 5.19, 56.3], [1.46, 4.74, 54.27], [-0.12, 2.94, 52.24], [-0.92, 5.2, 50.49], [1.46, 4.74, 47.37], [0.67, 7.0, 45.62], [-0.91, 5.2, 43.58], [1.45, 4.75, 41.55], [-0.13, 2.94, 39.8], [-0.91, 5.19, 36.68], [1.46, 4.74, 34.93], [0.66, 7.01, 32.91], [-0.93, 5.21, 30.85], [1.44, 4.76, 29.1], [-3.26, 5.64, 58.05], [0.68, 13.33, 56.3], [3.04, 12.88, 54.27], [1.45, 11.08, 52.24], [0.66, 13.34, 50.49], [3.04, 12.88, 47.37], [-3.28, 5.65, 45.62], [0.66, 13.33, 43.58], [3.03, 12.88, 41.55], [1.45, 11.08, 39.8], [0.67, 13.33, 36.68], [3.04, 12.88, 34.93], [-3.28, 5.66, 32.9], [0.65, 13.34, 30.87], [3.01, 12.9, 29.13], [-0.11, 2.93, 58.05], [3.84, 10.62, 56.3], [-4.85, 10.17, 54.27], [4.61, 8.36, 52.24], [3.82, 10.63, 50.49], [-4.86, 10.16, 47.37], [-0.12, 2.93, 45.62], [3.82, 10.62, 43.58], [-4.86, 10.17, 41.55], [4.61, 8.37, 39.8], [3.83, 10.62, 36.68], [-4.86, 10.17, 34.93], [-0.12, 2.95, 32.9], [3.82, 10.63, 30.88], [-4.88, 10.2, 29.15], [4.63, 8.35, 58.05], [3.05, 6.55, 56.3], [-0.12, 15.59, 54.27], [-1.7, 13.79, 52.24], [3.03, 6.56, 50.49], [-0.12, 15.59, 47.37], [4.62, 8.36, 45.62], [3.03, 6.55, 43.58], [-0.12, 15.6, 41.55], [-1.71, 13.79, 39.8], [3.04, 6.55, 36.68], [-0.12, 15.59, 34.93], [4.6, 8.37, 32.9], [3.02, 6.55, 30.87], [-0.14, 15.59, 29.13]], "relaxed_positions_A": [[2.78, 8.35, 6.75], [0.02, 1.13, 6.76], [-4.13, 9.48, 7.92], [-1.36, 9.48, 7.92], [-2.74, 10.62, 9.08], [0.02, 8.33, 9.07], [0.01, 3.62, 9.62], [2.77, 5.87, 9.62], [-1.37, 14.24, 10.79], [1.39, 4.74, 10.79], [0.01, 5.87, 11.96], [-2.75, 13.1, 11.95], [2.76, 8.37, 12.42], [0.0, 1.13, 12.42], [-4.14, 9.49, 13.59], [-1.38, 9.49, 13.59], [-2.76, 10.62, 14.76], [0.0, 8.37, 14.76], [0.0, 3.62, 15.21], [2.76, 5.88, 15.21], [-1.38, 14.24, 16.38], [1.38, 4.75, 16.38], [0.0, 5.88, 17.55], [-2.76, 13.11, 17.55], [2.76, 8.37, 18.0], [0.0, 1.13, 18.0], [-4.14, 9.49, 19.17], [-1.38, 9.49, 19.17], [-2.76, 10.62, 20.34], [0.0, 8.37, 20.34], [0.01, 3.62, 20.78], [2.78, 5.88, 20.79], [-1.37, 14.24, 21.95], [1.4, 4.75, 21.96], [0.02, 5.87, 23.14], [-2.75, 13.12, 23.14], [2.76, 8.38, 23.59], [0.06, 1.14, 23.6], [-4.12, 9.46, 24.78], [-1.35, 9.5, 24.82], [-2.77, 10.6, 25.98], [-0.01, 17.81, 25.88], [-2.75, 8.35, 6.75], [0.02, 10.62, 6.76], [1.4, 9.48, 7.92], [4.16, 9.48, 7.92], [2.78, 10.62, 9.08], [0.02, 17.82, 9.07], [0.01, 13.12, 9.62], [-2.75, 5.87, 9.62], [-1.37, 4.74, 10.79], [1.39, 14.24, 10.79], [0.01, 15.36, 11.96], [2.77, 13.1, 11.95], [-2.76, 8.37, 12.42], [0.0, 10.62, 12.42], [1.38, 9.49, 13.59], [4.14, 9.49, 13.59], [2.76, 10.62, 14.76], [0.0, 17.86, 14.76], [0.0, 13.11, 15.21], [-2.76, 5.88, 15.21], [-1.38, 4.75, 16.38], [1.38, 14.24, 16.38], [0.0, 15.37, 17.55], [2.76, 13.11, 17.55], [-2.76, 8.37, 18.0], [0.0, 10.62, 18.0], [1.38, 9.49, 19.17], [4.14, 9.49, 19.17], [2.76, 10.62, 20.34], [0.0, 17.86, 20.34], [0.01, 13.11, 20.78], [-2.75, 5.88, 20.78], [-1.37, 4.75, 21.95], [1.39, 14.24, 21.95], [0.02, 15.36, 23.13], [2.78, 13.13, 23.13], [-2.71, 8.31, 23.66], [-0.01, 10.69, 23.66], [1.41, 9.55, 24.77], [4.17, 9.51, 24.73], [2.82, 10.69, 25.88], [0.07, 8.41, 25.97], [-1.68, 13.78, 58.05], [-3.26, 11.98, 56.3], [-0.9, 11.53, 54.27], [-2.49, 9.72, 52.24], [-3.28, 11.98, 50.49], [-0.9, 11.52, 47.37], [-1.69, 13.79, 45.62], [-3.28, 11.98, 43.58], [-0.91, 11.53, 41.55], [-2.49, 9.72, 39.8], [-3.27, 11.97, 36.68], [-0.9, 11.53, 34.93], [-1.7, 13.78, 32.92], [-3.29, 11.99, 30.86], [-0.9, 11.54, 29.12], [1.48, 11.07, 58.05], [-0.1, 9.26, 56.3], [2.25, 8.81, 54.27], [0.67, 7.01, 52.24], [-0.12, 9.27, 50.49], [2.25, 8.81, 47.37], [1.46, 11.07, 45.62], [-0.12, 9.27, 43.58], [2.25, 8.82, 41.55], [0.66, 7.01, 39.8], [-0.12, 9.26, 36.68], [2.25, 8.81, 34.93], [1.44, 11.07, 32.91], [-0.13, 9.26, 30.86], [2.24, 8.8, 29.14], [-2.47, 9.71, 58.05], [-4.05, 7.91, 56.3], [-1.69, 7.46, 54.27], [-3.28, 5.65, 52.24], [-4.07, 7.92, 50.49], [-1.69, 7.45, 47.37], [-2.48, 9.72, 45.62], [-4.07, 7.91, 43.58], [-1.7, 7.46, 41.55], [-3.28, 5.66, 39.8], [-4.06, 7.91, 36.68], [-1.69, 7.46, 34.93], [-2.5, 9.72, 32.89], [-4.08, 7.91, 30.87], [-1.75, 7.47, 29.12], [0.69, 7.0, 58.05], [-0.89, 5.2, 56.3], [1.46, 4.75, 54.27], [-0.12, 2.94, 52.24], [-0.91, 5.2, 50.49], [1.46, 4.74, 47.37], [0.67, 7.0, 45.62], [-0.91, 5.2, 43.58], [1.46, 4.75, 41.55], [-0.12, 2.94, 39.8], [-0.9, 5.19, 36.68], [1.46, 4.74, 34.93], [0.66, 7.01, 32.9], [-0.92, 5.2, 30.85], [1.43, 4.76, 29.11], [-3.26, 5.64, 58.05], [0.68, 13.33, 56.3], [3.04, 12.88, 54.27], [1.46, 11.08, 52.24], [0.66, 13.34, 50.49], [3.04, 12.88, 47.37], [-3.27, 5.65, 45.62], [0.67, 13.34, 43.58], [3.04, 12.88, 41.55], [1.45, 11.08, 39.8], [0.67, 13.33, 36.68], [3.04, 12.88, 34.93], [-3.28, 5.66, 32.89], [0.66, 13.34, 30.87], [3.01, 12.9, 29.13], [-0.1, 2.93, 58.05], [3.84, 10.62, 56.3], [-4.85, 10.17, 54.27], [4.62, 8.36, 52.24], [3.82, 10.63, 50.49], [-4.85, 10.17, 47.37], [-0.11, 2.94, 45.62], [3.83, 10.62, 43.58], [-4.86, 10.17, 41.55], [4.61, 8.37, 39.8], [3.83, 10.62, 36.68], [-4.85, 10.17, 34.93], [-0.12, 2.94, 32.89], [3.81, 10.63, 30.88], [-4.89, 10.2, 29.14], [4.63, 8.35, 58.05], [3.05, 6.55, 56.3], [-0.11, 15.6, 54.27], [-1.7, 13.79, 52.24], [3.03, 6.56, 50.49], [-0.12, 15.59, 47.37], [4.62, 8.36, 45.62], [3.04, 6.55, 43.58], [-0.12, 15.6, 41.55], [-1.7, 13.79, 39.8], [3.04, 6.55, 36.68], [-0.11, 15.59, 34.93], [4.6, 8.36, 32.9], [3.02, 6.55, 30.87], [-0.15, 15.59, 29.13]], "largest_force_eV_per_A": 0.011}, "notes_on_the_results": {"warnings": ["Over the whole zone, and with spin–orbit coupling, HSE06 leaves Sb₂Te₃ next to no gap, so it has no band edges to line up."], "why_null": "Values of hse06_gap_eV, bare_ionisation_energy_eV, bare_electron_affinity_eV, valence_offset_eV, conduction_offset_eV and alignment that aren't known to be sound are left out."}, "run_times": ["structure search with the learned potential PET-MAD and D3 (189 atoms): 272 s on 16 vCPUs (AMD EPYC).", "r²SCAN+rVV10 potentials and edges of a bulk crystal in our DFT code, 2 runs (5 to 6 atoms): 4 to 5 s each on 16 vCPUs (AMD EPYC).", "HSE06 band edges of a bulk crystal in our DFT code, 2 runs (5 to 6 atoms): 7 to 10 s each on 16 vCPUs (AMD EPYC).", "r²SCAN+rVV10 relaxation of a slab in our DFT code, 3 runs (84 to 189 atoms): 38 to 273 s each on 16 vCPUs (AMD EPYC).", "r²SCAN+rVV10 single point of a slab in our DFT code, 3 runs (84 to 189 atoms): 24 to 155 s each on 16 vCPUs (AMD EPYC, Intel Xeon).", "HSE06 band edges of SiS₂, at listed points and over the zone, in our DFT code (6 atoms): 10 s on 16 vCPUs (Intel Xeon).", "HSE06 band edges of Sb₂Te₃, at listed points and over the zone, in our DFT code (5 atoms): 10 s on 16 vCPUs (AMD EPYC).", "HSE06 band edges of Sb₂Te₃ over the zone, without and with spin–orbit coupling, each started from r²SCAN, in our DFT code (5 atoms): 398 s on 16 vCPUs (Intel Xeon)."]}